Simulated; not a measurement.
{"title": "Diffusion of Zn through HfN, as an interstitial", "series": ["Guests in HfN, between the sites", "Zn in conducting nitrides, between the sites"], "method": "Plane-wave PAW DFT in our DFT code, in a neutral periodic cell of the ideal crystal, of fixed size, at 0 K, with no zero-point energy or spin–orbit coupling. The learned potential PET-OMat-S 1.0 proposed starting structures, and gives none of the values. r²SCAN relaxed them with quicker settings: a 2×2×2 k-mesh, a smearing of 0.2 eV, coarser grids, larger cores for a host's late metals, and plane waves that fade out around 390 eV. r²SCAN's energies are single points at those structures, on a 6×6×6 mesh (interpolated from a coarser one) with that cutoff at 510 eV and a search for lower electronic and magnetic states, and are extrapolated from a smearing of 0.1 eV to none. PBEsol, RPBE and optB86b-vdW gave single points on the coarse mesh, with spin only where r²SCAN has moments and with those structures stretched to each one's own lattice, and take r²SCAN's correction for the mesh.", "search": "The potential found 10 forms and tried 67 paths between them. r²SCAN then made 13 relaxations, screened the saddles that could matter by single points, and made 1 climbing-image elastic band, from bent starts. No saddle's vibrations were calculated. The search lets the guest push out a host atom that stays near, but adds no other defect to the ideal crystal. This is diffusion through the perfect lattice, while in a real film grain boundaries are often much faster.", "definitions": "The migration barrier is the highest saddle of the lowest path found on which the guest can travel without end, over the defect's lowest form. The highest saddle over the guest's own element is the solution energy plus the barrier. The guest comes from hexagonal close-packed Zn. A relaxation volume is by how much the defect would swell a free crystal, and directions are on the conventional cell's three axes.", "known_errors": "Interstitials' barriers in compounds haven't been checked against measurements. In tests, a final mesh 1.6 times as dense moved 9 barriers by 0.01 eV on average (0.4% of their size, and 0.03 eV at most), and 21 vacancies' formation energies by 0.03 eV on average (1.4% of their size, and 0.13 eV at most). Cells of twice the size moved 14 barriers by 0.09 eV on average (3.0% of their size, and 0.39 eV at most), and 12 vacancies' formation energies by 0.07 eV on average (2.3% of their size, and 0.29 eV at most). VASP in our DFT code's place moved 7 barriers by 0.01 eV on average (0.3% of their size, and 0.02 eV at most), and 4 vacancies' formation energies by 0.01 eV on average (0.3% of their size, and 0.02 eV at most). The search can miss a lower path or form. Of 53 routes that a test searched again, twice as hard and with other potentials, 4 ended with a saddle or a resting form over 0.1 eV lower, and 2 with one that much higher, by up to 23% of the barrier. ", "host": {"name": "HfN", "structure": "rock salt", "space_group": "Fm-3m (225)", "r²SCAN lattice constants, Å": [4.526, 4.526, 4.526], "r²SCAN bulk modulus, GPa": 282, "supercell": "128 sites, at least 12.8 Å from their images", "formation energy, eV per atom": {"r²SCAN": -1.88, "PBEsol": -1.88, "RPBE": -1.46, "optB86b-vdW": -1.88}, "r²SCAN mean Bader charges, e": {"Hf": 2.02, "N": -2.02}, "r²SCAN chemical potentials, in eV from the pure elements'": {"Hf-rich (where N vacancies cost nothing)": {"Hf": -0.43, "N": -3.33}, "N-rich (where Hf vacancies cost nothing)": {"Hf": -1.31, "N": -2.44}}}, "values": {"migration barrier, eV": {"r²SCAN": 2.88, "PBEsol": 2.54, "RPBE": 2.75, "optB86b-vdW": 2.61}, "solution energy, eV": {"r²SCAN": 8.17, "PBEsol": 8.44, "RPBE": 7.92, "optB86b-vdW": 8.27}, "highest saddle over the guest's own element, eV": {"r²SCAN": 11.05, "PBEsol": 10.97, "RPBE": 10.66, "optB86b-vdW": 10.88}, "directions": "That barrier is for travel in all three dimensions.", "with the guest never resting on a host atom's site": {"lowest such form over the lowest of all, eV": {"r²SCAN": 1.86, "PBEsol": 1.4, "RPBE": 1.84, "optB86b-vdW": 1.58}, "migration barrier from that form, eV": {"r²SCAN": 1.02, "PBEsol": 1.13, "RPBE": 0.91, "optB86b-vdW": 1.03}}, "agreement": "r²SCAN, PBEsol, RPBE and optB86b-vdW put the migration barrier from 2.54 to 2.88 eV, a spread of 12% of r²SCAN's value."}, "rates": {"about": "Each is log₁₀ of a rate in s⁻¹, as ν exp(−E/kT) with that functional's energy. ν is 3.7 THz, the frequency in a sine-shaped well of the limiting hop's r²SCAN height, length and mass. That leaves out the entropy and the number of equivalent hops, which can add two or more decades, and an error of 0.1 eV is 0.75 decades at 400 °C.", "one interstitial's passages over the highest saddle": {"100 °C": {"r²SCAN": -26.3, "PBEsol": -21.7, "RPBE": -24.5, "optB86b-vdW": -22.7}, "400 °C": {"r²SCAN": -9.0, "PBEsol": -6.4, "RPBE": -8.0, "optB86b-vdW": -7.0}, "800 °C": {"r²SCAN": -0.9, "PBEsol": 0.7, "RPBE": -0.3, "optB86b-vdW": 0.3}}}, "the lowest form, in r²SCAN": {"form": "The guest is on a site of N, 0.09 Å from its centre. An atom of N lies off the sites, 1.85 Å from the guest.", "guest's nearest atoms' distances, Å": {"N": [1.85], "Hf": [2.39, 2.39, 2.39]}, "guest's Bader charge, e": -1.11, "guest's Bader volume, Å³": 15.0, "guest's moment, μB": 0.0, "relaxation volume, Å³": 22.8, "atoms around the guest (x y z from it, Å)": "N 1.07 -1.07 1.07; Hf 0.05 2.39 0.05; Hf -2.39 -0.05 0.05; Hf 0.05 -0.05 -2.39; Hf 2.48 -0.01 0.02; Hf 0.02 -0.01 2.48; Hf 0.02 -2.48 0.02; N -2.24 2.24 0.05; N 0.05 2.24 -2.24; N -2.24 -0.05 -2.24; N -2.24 -2.36 0.06; N 0.06 -2.36 -2.24; N -2.24 -0.05 2.36; N 0.05 2.24 2.36; N 2.36 2.24 0.05; N 2.36 -0.05 -2.24"}, "the highest saddle, in r²SCAN": {"on a hop in which": "the guest moves 2.25 Å", "guest's nearest atoms' distances, Å": {"N": [1.84, 1.84], "Hf": [2.23, 2.23]}, "guest's Bader charge, e": 0.44, "guest's Bader volume, Å³": 9.4, "guest's moment, μB": 0.0, "relaxation volume, Å³": 20.9, "atoms around the guest (x y z from it, Å)": "N 1.30 -1.30 0.00; N -1.30 1.30 0.00; Hf 1.58 1.58 0.01; Hf -1.58 -1.58 0.00; N -1.19 -1.19 -2.21; N 1.18 1.18 -2.22; N 1.18 1.18 2.21; N -1.18 -1.18 2.22; Hf -1.14 1.13 -2.28; Hf 1.13 -1.14 -2.28; Hf -1.13 1.14 2.29; Hf 1.14 -1.13 2.29"}, "path": {"about": "Energies here are r²SCAN's with the quicker settings, over form A, which is the lowest with the final ones. These hops can be repeated without end, and each round advances the guest by 1.6 Å along [1 -1 0] on average.", "forms": {"A": {"energy, eV": 0.0, "form": "The guest is on a site of N, 0.09 Å from its centre. An atom of N lies off the sites, 1.85 Å from the guest."}, "B": {"energy, eV": 1.94, "form": "The guest lies off the sites, 1.95 Å from the nearest."}}, "hops": [{"from": "B", "to": "B", "in which": "the guest moves 2.25 Å", "top, eV": 2.88}]}, "run_times": ["r²SCAN relaxation of the perfect supercell, in our DFT code (128 atoms): 129 s on 16 vCPUs (AMD EPYC).", "r²SCAN single points at the full cutoff, on the fine mesh with a search for lower electronic states, and on the coarse mesh, in our DFT code, 4 runs (128 to 129 atoms): 49 to 57 s each on one H100.", "single points in PBEsol, RPBE, optB86b-vdW, in our DFT code, 2 runs (128 to 129 atoms): 206 to 2,402 s each on 8 vCPUs (AMD EPYC, Intel Xeon).", "relaxations of a reference crystal or molecule in each functional, in our DFT code, 8 runs (2 atoms): 7 to 22 s each on 8 vCPUs (AMD EPYC).", "a search for forms and paths with the learned potential PET-OMat-S 1.0, which only proposes structures (129 atoms): 840 s on 8 vCPUs (AMD EPYC).", "a stretch of the search for the lowest path, which is many r²SCAN relaxations and elastic bands, in our DFT code, 2 runs (129 atoms): 322 to 2,924 s each on 16 vCPUs (AMD EPYC, Intel Xeon)."]}